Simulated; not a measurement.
{"formula": "Cm2Ni2Cu", "space_group": "Immm", "property": "Bader charges", "method": {"name": "r²SCAN, with Bader's analysis of the density", "program": "our DFT code", "known_error": "In our tests on over 100 crystals, our DFT code's and VASP's mean charges of an element differed by 0.01 e in the median, and by about 0.3 e at most, in perchlorates, where our DFT code's match a calculation with all the electrons."}, "notes": ["A Bader charge is not an oxidation state: in a salt it's usually smaller, and in an alloy it also counts how the atoms share the space.", "Our own script averages the atoms' charges, and gives any maximum of the density on a bond between two like atoms of a non-metal or metalloid to those atoms.", "Electrons between the atoms, as in an electride, count as an atom's unless the density has a maximum there.", "The values leave out spin–orbit coupling.", "The remaining notes are on the crystal's structure and ground state.", "Nearly all the compounds of Cm from which the hull is built are copies of like elements' compounds, so a missing competing phase is likelier than usual.", "r²SCAN can choose the wrong magnetic order in a metal."], "structure": {"cell": {"a": 4.215, "b": 5.188, "c": 8.234}, "sites": [["Cm", "4i", 0, 0, 0.3029], ["Ni", "4g", 0, 0.2569, 0], ["Cu", "2b", 0, 0.5, 0.5]], "relaxed_in": "r²SCAN", "starting_structure": "a guess, made by putting other elements into another crystal's structure, with its cell estimated from like compounds, by learned potentials and a fit to DFT's volumes"}, "values": {"mean_charges_e": {"Cm": 1.06, "Ni": -0.8, "Cu": -0.52}, "mean_basin_volumes_Å3": {"Cm": 20.8, "Ni": 16.1, "Cu": 16.2}}, "ground_state": {"method": "r²SCAN", "program": "our DFT code", "energy_above_hull_meV_per_atom": 0, "magnetic_order": "antiferromagnetic"}, "run_times": {"this_property": ["Our DFT code, r²SCAN single point with Bader charges (10 atoms, 480 k-points, spin-polarised): 3.4 min on 16 vCPUs (Intel Xeon)."]}}